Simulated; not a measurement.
{"material": "I4₁/amd ZrSiO₄(100) on F-43m InAs(110)", "family": "junctions of semiconductors and insulators", "design": {"substrate": "InAs", "film": "ZrSiO4", "fit": 1}, "method": "One abrupt interface between two stoichiometric slabs in vacuum, at 0 K, with the film strained to the substrate. Indices are on the axes of each space group's standard setting. Each crystal was relaxed beforehand in r²SCAN+rVV10 in VASP. The learned potential PET-MAD ranked its faces and endings, and with D3 chose the arrangement, and but for magnetic metals and some other magnets set the film's thinning and inner displacements and each slab's far face, which DFT holds as they are. r²SCAN+rVV10 in our DFT code (PAW, 480 eV, dipole correction) relaxed up to 6 Å on each side of the interface, and the same atoms of each slab alone, for up to three pairs of endings. The values are those of the pair with the highest work of separation less the cost of its two cuts, which is the potential's less what the bare slabs gain in DFT. Band edges are those of the unstrained bulk crystals in HSE06, plus any spin–orbit shift from r²SCAN in VASP, lined up by the atoms' potentials in each slab's middle, and followed to the interface along any field there.", "check_against_measurements": {"summary": "The valence offsets were compared with published measurements on 103 pairs, whatever face was measured, and the conduction offsets on 40, many of them derived from measured gaps. They were 0.91 and 0.93 eV off (root mean square). Half of the valence offsets were within 0.38 eV, but 19 missed by over 1 eV, and the worst by 3.9 eV. Sorted afterwards, those with a face that is said to be made neutral by a partly filled plane, or with a warning of a field, did no better than predicting no change, and those with a gap of over 6 eV were about 1.2 eV off. The work and the dipole are unchecked. About a fifth of the library was added after this comparison: most of its magnets, ordered alloys and semimetals, every crystal of over 24 atoms, and those with Pr, Nd or a noble gas.", "properties": {"valence offset": {"bar": "missed, with a mean error in a change of 0.92 eV, against a bar of 0.35 and 1.76 for predicting no change", "least_change_taken_as_resolved": "0.95 eV"}, "conduction offset": {"bar": "missed, with a mean error in a change of 0.70 eV, against a bar of 0.35 and 1.42 for predicting no change", "least_change_taken_as_resolved": "0.95 eV"}}}, "known_limit": "Our DFT code often warns that a k-mesh, which is shifted off Γ, lacks the crystal's symmetry. For 107 bulk crystals with that warning, the HSE06 gaps were within 0.1 eV of VASP's. Its effect on the slabs is untested.", "warnings": ["Nothing tests how far the two crystals would react in time, or whether this interface could be grown. Other faces, endings or oxygen contents can give very different values."], "caution": "Some of these results are doubtful; see the notes after them.", "substrate": {"formula": "InAs", "space_group": "F-43m", "lattice_lengths_A": [6.088, 6.088, 6.088], "face": "(110)", "cells_in_the_ending": 1, "outer_planes_before_relaxing": "InAs, InAs at 2.2 Å", "on_the_relaxed_bare_face": "each element's outermost atom lies at a depth of 0.0 Å for As and 0.7 Å for In", "hse06_gap_eV": 0.29, "r2scan_rvv10_gap_without_spin_orbit_coupling_eV": 0.12, "spin_orbit_coupling_included": true, "bare_ionisation_energy_eV": 5.13, "bare_electron_affinity_eV": 4.84}, "film": {"formula": "ZrSiO4", "space_group": "I4_1/amd", "lattice_lengths_A": [6.605, 6.605, 5.99], "face": "(100)", "cells_in_the_ending": 1, "outer_planes_before_relaxing": "O₂, Zr₂Si₂O₄ at 1.2 Å, O₂ at 2.4 Å", "on_the_relaxed_bare_face": "each element's outermost atom lies at a depth of 0.0 Å for O, 1.1 Å for Si and 1.2 Å for Zr", "note": "The lattice lengths are the unstrained crystal's, and the bare levels the strained film's.", "hse06_gap_eV": 6.49, "r2scan_rvv10_gap_without_spin_orbit_coupling_eV": 5.27, "spin_orbit_coupling_included": true, "bare_ionisation_energy_eV": 9.02, "bare_electron_affinity_eV": 2.53}, "fit": "2 cells of ZrSiO₄(100) on 3 of InAs(110), with [001] along [001], in 78.6 Å² and 210 atoms; the film is strained by +1.6% and −2.2% in the plane and +0.0% along its normal", "values": {"valence_offset_eV": -3.74, "conduction_offset_eV": 2.46, "work_of_separation_J_per_m2": 0.88, "shortest_distance_across_A": 2.19, "interface_dipole_eV": 0.15, "alignment": "straddling (type I), with the lower conduction edge in InAs and the higher valence edge in InAs"}, "standard_errors": {}, "definitions": {"valence_offset_eV": "The film's valence edge less the substrate's.", "conduction_offset_eV": "The film's conduction edge less the substrate's.", "work_of_separation_J_per_m2": "The energy to part the interface into two relaxed slabs, with the film still strained.", "shortest_distance_across_A": "The shortest distance between an atom of the substrate and one of the film.", "interface_dipole_eV": "How far joining raises the film's levels against the substrate's, from where a common vacuum level puts them."}, "search": ["the learned potential PET-MAD, with D3's dispersion, relaxed 32 placings, and has a work of separation of 0.93 J/m² for this one", "InAs ends, before relaxing and in one cell of its face, in InAs, InAs at 2.2 Å", "ZrSiO₄ ends, before relaxing and in one cell of its face, in O₂, Zr₂Si₂O₄ at 1.2 Å, O₂ at 2.4 Å"], "other_endings": [], "bonding": "shortest distance across 2.19 Å (O–In, the film's atom first); contacts within 1.17 times their covalent radii and 0.7 Å of both atoms' shortest: O–In 3.8 per nm² at 2.19–2.41 Å, Zr–As 5.1 per nm² at 2.87–3.38 Å", "structure": {"cell_A": [[0.0, 6.088, 0.0], [-12.914, 0.0, 0.0], [0.0, 0.0, 56.0]], "symbols": "In As In As In As In As In As In As In As In As In As In As In As In As In As In As In As In As In As In As In As In As In As In As In As In As In As In As In As In As In As In As In As In As In As O O Zr Zr Si Si O O O O O O O O Zr Zr Si Si O O O O O O O O Zr Zr Si Si O O O O O O O O Zr Zr Si Si O O O O O O O O Zr Zr Si Si O O O O O O O O Zr Zr Si Si O O O O O O O O Zr Zr Si Si O O O O O O O O Zr Zr Si Si O O O O O O O O Zr Zr Si Si O O O O O O O O Zr Zr Si Si O O O O O O O O Zr Zr Si Si O O O O O O O O Zr Zr Si Si O O O O O O", "substrate_atoms": 66, "positions_from_the_learned_potential_A": [[-8.61, 0.43, 7.62], [-6.45, 1.72, 6.88], [-6.45, 3.03, 9.19], [-8.6, 4.55, 9.32], [-8.61, 0.02, 11.47], [-6.45, 1.55, 11.41], [-6.46, 3.04, 13.59], [-8.61, 4.57, 13.59], [-4.3, 6.09, 15.74], [-6.46, 1.52, 15.74], [-6.46, 3.04, 17.89], [-4.3, 4.57, 17.89], [-8.61, 0.0, 20.04], [-6.46, 1.52, 20.04], [-6.46, 3.04, 22.2], [-8.61, 4.57, 22.2], [-8.62, 0.0, 24.33], [-6.47, 1.53, 24.35], [-6.46, 3.04, 26.52], [-8.63, 4.55, 26.46], [-8.61, 0.27, 28.33], [-6.36, 1.71, 28.73], [-4.3, 0.43, 7.62], [-2.15, 1.72, 6.88], [-2.14, 3.03, 9.19], [-4.3, 4.55, 9.32], [-4.3, 0.02, 11.47], [-2.15, 1.55, 11.41], [-2.15, 3.04, 13.59], [-4.3, 4.57, 13.59], [-0.0, 6.09, 15.74], [-2.15, 1.52, 15.74], [-2.15, 3.04, 17.89], [-0.0, 4.57, 17.89], [-4.3, 0.0, 20.04], [-2.15, 1.52, 20.04], [-2.15, 3.04, 22.2], [-4.3, 4.57, 22.2], [-4.31, 0.03, 24.32], [-2.15, 1.53, 24.34], [-2.15, 3.0, 26.54], [-4.3, 4.5, 26.39], [-4.34, 0.01, 28.42], [-2.12, 1.49, 28.62], [-12.91, 0.43, 7.62], [-10.76, 1.72, 6.88], [-10.75, 3.03, 9.19], [-12.91, 4.55, 9.32], [-12.91, 0.02, 11.47], [-10.76, 1.55, 11.41], [-10.76, 3.04, 13.59], [0.0, 4.57, 13.59], [-8.61, 6.09, 15.74], [-10.76, 1.52, 15.74], [-10.76, 3.04, 17.89], [-8.61, 4.57, 17.89], [0.0, 0.0, 20.04], [-10.76, 1.52, 20.04], [-10.76, 3.04, 22.2], [0.0, 4.57, 22.2], [-0.01, 0.01, 24.36], [-10.76, 1.53, 24.35], [-10.8, 3.01, 26.53], [-0.02, 4.5, 26.46], [-12.9, 5.95, 28.62], [-10.86, 1.64, 28.72], [-1.78, 1.51, 49.12], [-5.01, 2.49, 49.12], [-5.01, 4.2, 47.9], [-1.78, 5.88, 47.9], [-1.78, 2.72, 48.06], [-5.01, 1.28, 48.06], [-2.95, 3.88, 48.08], [-3.84, 0.12, 48.08], [-0.61, 3.88, 48.08], [-12.63, 0.12, 48.08], [-5.01, 2.26, 46.71], [-1.77, 1.75, 46.71], [-5.01, 4.7, 45.87], [-1.78, 5.4, 45.87], [-1.78, 1.27, 44.66], [-5.01, 2.73, 44.66], [-5.01, 5.78, 44.65], [-1.78, 4.31, 44.65], [-12.66, 0.79, 44.65], [-0.58, 3.22, 44.65], [-3.81, 0.79, 44.65], [-2.98, 3.22, 44.65], [-1.78, 5.37, 43.43], [-5.01, 4.72, 43.43], [-1.78, 1.68, 42.57], [-5.0, 2.33, 42.57], [-5.0, 4.29, 41.35], [-1.78, 5.8, 41.35], [-1.78, 2.75, 41.35], [-5.01, 1.26, 41.35], [-2.97, 3.84, 41.35], [-3.81, 0.16, 41.35], [-0.58, 3.85, 41.35], [-12.66, 0.16, 41.36], [-5.01, 2.33, 40.13], [-1.78, 1.68, 40.13], [-5.01, 4.72, 39.27], [-1.77, 5.37, 39.27], [-1.78, 1.25, 38.05], [-5.01, 2.75, 38.05], [-5.0, 5.79, 38.05], [-1.78, 4.3, 38.05], [-12.66, 0.8, 38.05], [-0.58, 3.21, 38.04], [-3.81, 0.8, 38.05], [-2.98, 3.2, 38.05], [-1.78, 5.37, 36.83], [-5.01, 4.72, 36.83], [-1.78, 1.68, 35.97], [-5.0, 2.33, 35.96], [-5.0, 4.3, 34.78], [-1.77, 5.8, 34.76], [-1.78, 2.74, 34.75], [-5.0, 1.26, 34.75], [-2.97, 3.84, 34.75], [-3.81, 0.16, 34.73], [-0.58, 3.84, 34.73], [-12.66, 0.17, 34.72], [-4.99, 2.35, 33.53], [-1.79, 1.68, 33.52], [-4.98, 4.7, 32.67], [-1.8, 5.35, 32.67], [-1.77, 1.22, 31.45], [-5.01, 2.78, 31.5], [-5.01, 5.8, 31.48], [-1.75, 4.29, 31.42], [-12.63, 0.84, 31.45], [-0.59, 3.15, 31.42], [-3.84, 0.85, 31.43], [-2.98, 3.21, 31.41], [-1.62, 5.37, 30.24], [-11.58, 4.76, 30.21], [-8.24, 1.51, 49.12], [-11.46, 2.49, 49.12], [-11.46, 4.2, 47.9], [-8.23, 5.88, 47.9], [-8.23, 2.72, 48.06], [-11.46, 1.28, 48.06], [-9.4, 3.88, 48.08], [-10.29, 0.12, 48.08], [-7.06, 3.88, 48.08], [-6.18, 0.12, 48.08], [-11.47, 2.26, 46.71], [-8.23, 1.75, 46.71], [-11.46, 4.7, 45.87], [-8.23, 5.4, 45.87], [-8.23, 1.27, 44.66], [-11.46, 2.73, 44.66], [-11.46, 5.78, 44.65], [-8.23, 4.31, 44.65], [-6.21, 0.79, 44.65], [-7.03, 3.22, 44.65], [-10.26, 0.79, 44.65], [-9.43, 3.22, 44.65], [-8.23, 5.37, 43.43], [-11.46, 4.72, 43.43], [-8.24, 1.68, 42.57], [-11.46, 2.33, 42.57], [-11.46, 4.29, 41.35], [-8.24, 5.8, 41.35], [-8.23, 2.75, 41.35], [-11.46, 1.26, 41.35], [-9.43, 3.84, 41.35], [-10.27, 0.16, 41.35], [-7.04, 3.85, 41.35], [-6.2, 0.16, 41.36], [-11.46, 2.33, 40.13], [-8.23, 1.68, 40.13], [-11.47, 4.72, 39.27], [-8.23, 5.37, 39.27], [-8.23, 1.25, 38.05], [-11.46, 2.75, 38.05], [-11.46, 5.79, 38.05], [-8.24, 4.3, 38.05], [-6.2, 0.8, 38.05], [-7.04, 3.21, 38.04], [-10.26, 0.8, 38.05], [-9.43, 3.2, 38.05], [-8.23, 5.37, 36.83], [-11.46, 4.72, 36.83], [-8.24, 1.68, 35.97], [-11.46, 2.33, 35.96], [-11.46, 4.3, 34.76], [-8.24, 5.8, 34.78], [-8.23, 2.76, 34.77], [-11.46, 1.27, 34.74], [-9.43, 3.85, 34.76], [-10.27, 0.17, 34.74], [-7.03, 3.85, 34.76], [-6.2, 0.17, 34.73], [-11.45, 2.34, 33.52], [-8.24, 1.7, 33.55], [-11.44, 4.7, 32.66], [-8.25, 5.37, 32.71], [-8.22, 1.26, 31.55], [-11.45, 2.77, 31.45], [-11.45, 5.79, 31.46], [-8.24, 4.34, 31.44], [-6.2, 0.81, 31.62], [-7.03, 3.25, 31.51], [-10.24, 0.8, 31.55], [-9.4, 3.2, 31.38], [-8.25, 5.47, 30.29], [-4.95, 4.81, 30.2]], "relaxed_positions_A": [[-8.61, 0.43, 7.62], [-6.45, 1.72, 6.88], [-6.45, 3.03, 9.19], [-8.6, 4.55, 9.32], [-8.61, 0.02, 11.47], [-6.45, 1.55, 11.41], [-6.46, 3.04, 13.59], [-8.61, 4.57, 13.59], [-4.3, 6.09, 15.74], [-6.46, 1.52, 15.74], [-6.46, 3.04, 17.89], [-4.3, 4.57, 17.89], [-8.61, 0.0, 20.04], [-6.46, 1.52, 20.04], [-6.46, 3.04, 22.2], [-8.61, 4.57, 22.2], [-8.62, 0.0, 24.33], [-6.48, 1.54, 24.36], [-6.45, 3.04, 26.54], [-8.63, 4.55, 26.48], [-8.61, 0.26, 28.35], [-6.37, 1.72, 28.78], [-4.3, 0.43, 7.62], [-2.15, 1.72, 6.88], [-2.14, 3.03, 9.19], [-4.3, 4.55, 9.32], [-4.3, 0.02, 11.47], [-2.15, 1.55, 11.41], [-2.15, 3.04, 13.59], [-4.3, 4.57, 13.59], [0.0, 6.09, 15.74], [-2.15, 1.52, 15.74], [-2.15, 3.04, 17.89], [0.0, 4.57, 17.89], [-4.3, 0.0, 20.04], [-2.15, 1.52, 20.04], [-2.15, 3.04, 22.2], [-4.3, 4.57, 22.2], [-4.32, 0.04, 24.31], [-2.15, 1.53, 24.35], [-2.15, 3.02, 26.53], [-4.31, 4.52, 26.39], [-4.34, 0.02, 28.43], [-2.16, 1.54, 28.66], [-12.91, 0.43, 7.62], [-10.76, 1.72, 6.88], [-10.75, 3.03, 9.19], [-12.91, 4.55, 9.32], [-12.91, 0.02, 11.47], [-10.76, 1.55, 11.41], [-10.76, 3.04, 13.59], [0.0, 4.57, 13.59], [-8.61, 6.09, 15.74], [-10.76, 1.52, 15.74], [-10.76, 3.04, 17.89], [-8.61, 4.57, 17.89], [0.0, 0.0, 20.04], [-10.76, 1.52, 20.04], [-10.76, 3.04, 22.2], [0.0, 4.57, 22.2], [-0.0, 0.02, 24.34], [-10.76, 1.53, 24.36], [-10.8, 3.02, 26.54], [-0.01, 4.52, 26.45], [-12.95, 6.02, 28.57], [-10.87, 1.64, 28.75], [-1.77, 1.51, 49.15], [-5.0, 2.48, 49.15], [-5.0, 4.2, 47.93], [-1.77, 5.88, 47.94], [-1.77, 2.72, 48.1], [-5.0, 1.28, 48.1], [-2.94, 3.88, 48.12], [-3.83, 0.11, 48.11], [-0.6, 3.88, 48.12], [-12.62, 0.11, 48.12], [-5.0, 2.25, 46.75], [-1.77, 1.74, 46.75], [-5.0, 4.69, 45.91], [-1.77, 5.39, 45.91], [-1.77, 1.27, 44.7], [-5.0, 2.73, 44.69], [-5.0, 5.78, 44.69], [-1.77, 4.3, 44.69], [-12.65, 0.78, 44.69], [-0.57, 3.21, 44.69], [-3.8, 0.78, 44.69], [-2.97, 3.21, 44.69], [-1.77, 5.37, 43.47], [-5.0, 4.72, 43.47], [-1.77, 1.68, 42.61], [-4.99, 2.32, 42.61], [-5.0, 4.29, 41.39], [-1.77, 5.79, 41.39], [-1.77, 2.74, 41.39], [-5.0, 1.25, 41.39], [-2.96, 3.84, 41.39], [-3.8, 0.16, 41.39], [-0.57, 3.84, 41.39], [-12.65, 0.15, 41.39], [-5.0, 2.32, 40.17], [-1.77, 1.67, 40.17], [-5.0, 4.72, 39.31], [-1.76, 5.36, 39.31], [-1.77, 1.25, 38.08], [-5.0, 2.75, 38.09], [-5.0, 5.79, 38.08], [-1.77, 4.3, 38.08], [-12.65, 0.8, 38.08], [-0.57, 3.2, 38.08], [-3.8, 0.8, 38.09], [-2.97, 3.2, 38.09], [-1.77, 5.37, 36.86], [-5.0, 4.72, 36.86], [-1.77, 1.68, 36.0], [-4.99, 2.32, 36.0], [-4.99, 4.3, 34.79], [-1.77, 5.79, 34.77], [-1.77, 2.74, 34.78], [-5.0, 1.26, 34.77], [-2.97, 3.84, 34.79], [-3.8, 0.16, 34.77], [-0.57, 3.84, 34.78], [-12.65, 0.17, 34.76], [-4.98, 2.35, 33.56], [-1.78, 1.67, 33.56], [-4.97, 4.71, 32.71], [-1.78, 5.34, 32.7], [-1.76, 1.22, 31.48], [-5.0, 2.79, 31.5], [-5.0, 5.8, 31.51], [-1.74, 4.29, 31.44], [-12.61, 0.83, 31.46], [-0.58, 3.14, 31.45], [-3.83, 0.85, 31.46], [-2.97, 3.22, 31.45], [-1.62, 5.38, 30.27], [-11.54, 4.72, 30.26], [-8.23, 1.51, 49.15], [-11.45, 2.48, 49.15], [-11.45, 4.2, 47.93], [-8.23, 5.88, 47.94], [-8.23, 2.72, 48.1], [-11.45, 1.28, 48.1], [-9.4, 3.88, 48.12], [-10.28, 0.11, 48.11], [-7.06, 3.88, 48.12], [-6.17, 0.11, 48.12], [-11.46, 2.25, 46.75], [-8.22, 1.74, 46.75], [-11.46, 4.69, 45.91], [-8.23, 5.39, 45.91], [-8.23, 1.27, 44.7], [-11.45, 2.73, 44.69], [-11.45, 5.78, 44.69], [-8.23, 4.3, 44.69], [-6.2, 0.78, 44.69], [-7.03, 3.21, 44.69], [-10.25, 0.78, 44.69], [-9.43, 3.21, 44.69], [-8.23, 5.37, 43.47], [-11.45, 4.72, 43.47], [-8.23, 1.68, 42.61], [-11.45, 2.32, 42.61], [-11.45, 4.29, 41.39], [-8.23, 5.79, 41.39], [-8.22, 2.74, 41.39], [-11.46, 1.25, 41.39], [-9.42, 3.84, 41.39], [-10.26, 0.16, 41.39], [-7.03, 3.84, 41.39], [-6.2, 0.15, 41.39], [-11.45, 2.32, 40.17], [-8.23, 1.67, 40.17], [-11.46, 4.72, 39.31], [-8.22, 5.36, 39.31], [-8.22, 1.25, 38.08], [-11.46, 2.75, 38.09], [-11.45, 5.79, 38.08], [-8.23, 4.3, 38.08], [-6.19, 0.8, 38.08], [-7.03, 3.2, 38.08], [-10.26, 0.8, 38.09], [-9.42, 3.2, 38.09], [-8.23, 5.37, 36.86], [-11.45, 4.72, 36.86], [-8.23, 1.68, 36.0], [-11.45, 2.32, 36.0], [-11.46, 4.29, 34.78], [-8.23, 5.79, 34.8], [-8.22, 2.76, 34.8], [-11.45, 1.26, 34.77], [-9.42, 3.85, 34.8], [-10.26, 0.16, 34.78], [-7.02, 3.84, 34.8], [-6.2, 0.17, 34.78], [-11.44, 2.34, 33.55], [-8.23, 1.69, 33.58], [-11.44, 4.71, 32.71], [-8.25, 5.36, 32.74], [-8.21, 1.26, 31.58], [-11.44, 2.79, 31.45], [-11.44, 5.78, 31.47], [-8.22, 4.34, 31.47], [-6.2, 0.8, 31.67], [-7.02, 3.25, 31.55], [-10.23, 0.79, 31.59], [-9.38, 3.19, 31.41], [-8.23, 5.48, 30.32], [-4.94, 4.8, 30.24]], "largest_force_eV_per_A": 0.054}, "notes_on_the_results": {"warnings": ["r²SCAN all but closes InAs's gap, so its edges are less sure."]}, "run_times": ["structure search with the learned potential PET-MAD and D3 (210 atoms): 766 s on 16 vCPUs (AMD EPYC).", "r²SCAN+rVV10 potentials and edges of a bulk crystal in our DFT code, 2 runs (2 to 12 atoms): 4 to 5 s each on 16 vCPUs (AMD EPYC).", "HSE06 band edges of a bulk crystal in our DFT code, 2 runs (2 to 12 atoms): 6 to 9 s each on 16 vCPUs (AMD EPYC).", "r²SCAN+rVV10 relaxation of a slab in our DFT code, 3 runs (66 to 210 atoms): 69 to 1,272 s each on 16 vCPUs (AMD EPYC).", "r²SCAN+rVV10 single point of a slab in our DFT code, 3 runs (66 to 210 atoms): 52 to 234 s each on 16 vCPUs (AMD EPYC)."]}